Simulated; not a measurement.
{"material": "P-42₁c Pd₄S(100) on P2/c GdTaO₄(001)", "family": "metals on semiconductors and insulators", "design": {"substrate": "GdTaO4", "film": "Pd4S", "fit": 1}, "method": "One abrupt interface between two stoichiometric slabs in vacuum, at 0 K, with the film strained to the substrate. Indices are on the axes of each space group's standard setting. Each crystal was relaxed beforehand in r²SCAN+rVV10 in VASP. The learned potential PET-MAD ranked its faces and endings, and with D3 chose the arrangement, and but for magnetic metals and some other magnets set the film's thinning and inner displacements and each slab's far face, which DFT holds as they are. r²SCAN+rVV10 in our DFT code (PAW, 480 eV, dipole correction) relaxed up to 6 Å on each side of the interface, and the same atoms of each slab alone, for up to three pairs of endings. The values are those of the pair with the highest work of separation less the cost of its two cuts, which is the potential's less what the bare slabs gain in DFT. Band edges are those of the unstrained bulk crystals in HSE06, plus any spin–orbit shift from r²SCAN in VASP, lined up by the atoms' potentials in each slab's middle, and followed to the interface along any field there.", "check_against_measurements": {"summary": "The barriers were compared with published measurements on 249 pairs, whatever face was measured and with a pair's two barriers related by its measured gap, and were 0.45 eV off for electrons and 0.53 for holes (root mean square), with the largest misses on wide gaps. Their differences between two substrates under one metal beat predicting none, though for electrons only narrowly without the gaps of over 5 eV, but those between two metals on one substrate didn't: they were 0.44 eV off against 0.38, though 70% of those measured at 0.2 eV or more had the right sign. The works were compared with those of 62 pairs, mostly from liquid drops on ceramics or glass and then raised by 28% (the median by which the solid metals' calculated surface energies exceed their liquids' measured surface tensions), and were 0.76 J/m² too high on average, most of all on nitrides, SiC and diamond, and their differences were worse than predicting none (1.04 against 0.54 J/m²). The dipole is unchecked. Where two metals' barriers were calculated to differ by 0.65 eV or more, the measured difference was typically a third of that, so a ranking of metals is the calculation's, and may not hold in real contacts. The 25 electron barriers that were calculated at 0.6 eV or less, with 1.5 eV or more for holes, were 0.5 eV too low on average. About a fifth of the library was added after this comparison: most of its magnets, ordered alloys and semimetals, every crystal of over 24 atoms, and those with Pr, Nd or a noble gas. Eleven electron barriers with those metals, seven of them Cr's, were then 0.77 eV off, or 0.43 without Cr on BN, which was 2.2 eV too low. Three more were stopped unfinished.", "properties": {"electron barrier": {"bar": "missed, with an error in a change of substrate of 0.63 eV, against a bar of 0.40 and 1.31 for predicting no change", "least_change_taken_as_resolved": "0.65 eV"}, "hole barrier": {"bar": "missed, with an error in a change of substrate of 0.80 eV, against a bar of 0.40 and 1.71 for predicting no change", "least_change_taken_as_resolved": "0.8 eV"}}, "failed": {"a barrier's change between two metals on one substrate": "an error of 0.44 eV, against a bar of 0.40 and 0.38 for predicting no change", "work of separation": "an error in a change of 1.04 J/m², against a bar of 0.45 and 0.54 for predicting no change"}}, "known_limit": "Against measurements of liquid metals on crystals with a gap, this method's works of separation did worse than predicting no change. They are those of ideal, clean faces, and can be many times the measured ones, above all on diamond, SiC and nitrides. Where our DFT code holds a lanthanide's 4f shell in the core, it uses pslibrary's PAW files with an added f projector. That projector was set by agreement with VASP, so a repeat in VASP isn't wholly independent.", "warnings": ["The 4f electrons of Gd are held in the core, as for a trivalent atom, by pslibrary's PAW files with an added f projector that was set by agreement with VASP.", "Nothing tests how far the two crystals would react in time, or whether this interface could be grown. Other faces, endings or oxygen contents can give very different values."], "caution": "Some of these results are doubtful; see the notes after them.", "substrate": {"formula": "GdTaO4", "space_group": "P2/c", "lattice_lengths_A": [5.141, 5.462, 5.326], "face": "(001)", "cells_in_the_ending": 1, "outer_planes_before_relaxing": "O, O at 0.5 Å, GdTa at 1.3 Å, O at 2.1 Å (the cut goes through a plane of O₂, and leaves it partly filled, with O)", "on_the_relaxed_bare_face": "each element's outermost atom lies at a depth of 0.0 Å for O, 1.1 Å for Gd and 1.1 Å for Ta", "hse06_gap_eV": 5.6, "r2scan_rvv10_gap_without_spin_orbit_coupling_eV": 4.54, "spin_orbit_coupling_included": true, "bare_ionisation_energy_eV": 8.46, "bare_electron_affinity_eV": 2.85}, "film": {"formula": "Pd4S", "space_group": "P-42_1c", "lattice_lengths_A": [5.136, 5.136, 5.599], "face": "(100)", "cells_in_the_ending": 1, "outer_planes_before_relaxing": "Pd, Pd₂ at 0.5 Å, Pd at 1.1 Å, S at 1.8 Å", "on_the_relaxed_bare_face": "each element's outermost atom lies at a depth of 0.0 Å for Pd and 1.5 Å for S", "note": "The lattice lengths are the unstrained crystal's, and the bare levels the strained film's.", "bare_work_function_eV": 4.82}, "fit": "1 cell of Pd₄S(100) on 1 of GdTaO₄(001), with [010] along [100], in 28.1 Å² and 67 atoms; the film is strained by +0.1% and −2.5% in the plane and +1.5% along its normal", "values": {"electron_barrier_eV": 1.88, "hole_barrier_eV": 3.73, "work_of_separation_J_per_m2": 1.26, "shortest_distance_across_A": 2.08, "interface_dipole_eV": 0.09}, "standard_errors": {}, "definitions": {"electron_barrier_eV": "The substrate's conduction edge less the Fermi level.", "hole_barrier_eV": "The Fermi level less the substrate's valence edge.", "work_of_separation_J_per_m2": "The energy to part the interface into two relaxed slabs, with the film still strained.", "shortest_distance_across_A": "The shortest distance between an atom of the substrate and one of the film.", "interface_dipole_eV": "How far joining raises the film's levels against the substrate's, from where a common vacuum level puts them."}, "search": ["the learned potential PET-MAD, with D3's dispersion, relaxed 64 placings of 2 pairs of endings, and has a work of separation of 1.23 J/m² for this one", "GdTaO₄ ends, before relaxing and in one cell of its face, in O, O at 0.5 Å, GdTa at 1.3 Å, O at 2.1 Å (the cut goes through a plane of O₂, and leaves it partly filled, with O)", "Pd₄S ends, before relaxing and in one cell of its face, in Pd, Pd₂ at 0.5 Å, Pd at 1.1 Å, S at 1.8 Å", "the potential has no spin, and was given Y in place of Gd"], "other_endings": ["in the same DFT with Pd₄S ending in S, Pd at 0.8 Å, Pd₂ at 1.3 Å, Pd at 1.8 Å, which ranks 0.42 J/m² behind: electron barrier 1.97 eV, hole barrier 3.63 eV, dipole +0.56 eV and work of separation 0.84 J/m², with a bare work function of 5.38 eV for Pd₄S and Pd–O nearest across (its joined cell's furthest atom, of O, moved 0.73 Å; less sure, for a slab that may have changed form)"], "bonding": "shortest distance across 2.08 Å (Pd–O, the film's atom first); contacts within 1.17 times their covalent radii and 0.7 Å of both atoms' shortest: Pd–O 7.1 per nm² at 2.08–2.20 Å, Pd–Gd 3.6 per nm² at 2.96 Å", "structure": {"cell_A": [[5.141, 0.0, 0.0], [0.0, 5.462, 0.0], [0.0, 0.0, 44.8]], "symbols": "O O Gd Ta O O O O Gd Ta O O O O Gd Ta O O O O Gd Ta O O O O Gd Ta O O O O Gd Ta O O O O Gd Ta O O S Pd Pd Pd Pd S Pd Pd Pd Pd S Pd Pd Pd Pd S Pd Pd Pd Pd S Pd Pd Pd Pd", "substrate_atoms": 42, "positions_from_the_learned_potential_A": [[0.25, 2.74, 6.71], [3.38, 5.14, 6.89], [1.88, 1.29, 7.81], [4.48, 3.94, 7.75], [0.67, 5.08, 8.5], [3.16, 2.97, 8.84], [0.49, 2.45, 9.31], [3.1, 0.41, 9.57], [1.69, 4.16, 10.39], [4.28, 1.62, 10.4], [0.29, 0.4, 11.2], [2.93, 2.41, 11.61], [0.17, 3.02, 11.82], [2.78, 5.01, 12.24], [1.39, 1.28, 13.02], [3.96, 3.79, 13.02], [0.0, 5.01, 13.8], [2.63, 3.07, 14.3], [4.99, 2.39, 14.39], [2.47, 0.46, 14.88], [1.08, 4.18, 15.67], [3.65, 1.68, 15.67], [4.84, 0.46, 16.45], [2.32, 2.39, 16.94], [4.68, 3.07, 17.03], [2.16, 5.01, 17.53], [0.77, 1.28, 18.31], [3.34, 3.79, 18.31], [4.53, 5.01, 19.09], [2.01, 3.02, 19.54], [4.4, 2.4, 19.73], [1.87, 0.4, 20.17], [0.47, 4.16, 20.93], [3.04, 1.62, 20.93], [4.21, 0.41, 21.76], [1.72, 2.46, 22.07], [4.17, 2.98, 22.47], [1.47, 5.0, 22.87], [0.29, 1.27, 23.59], [2.79, 3.84, 23.54], [3.88, 5.16, 24.33], [2.04, 2.53, 24.61], [0.81, 3.43, 38.09], [2.01, 5.25, 37.32], [2.58, 2.51, 36.99], [0.01, 1.64, 36.8], [4.58, 4.38, 36.5], [3.35, 0.72, 35.61], [1.79, 4.2, 34.83], [1.5, 1.46, 34.35], [4.06, 2.56, 34.22], [4.42, 5.25, 33.75], [0.73, 3.35, 32.97], [2.11, 5.2, 32.25], [2.55, 2.47, 31.8], [5.13, 1.48, 31.6], [4.67, 4.22, 31.18], [3.28, 0.62, 30.41], [1.86, 4.16, 29.63], [1.49, 1.42, 29.18], [4.08, 2.49, 29.05], [4.41, 5.19, 28.59], [0.77, 3.39, 27.68], [2.15, 5.17, 26.95], [2.69, 2.41, 26.72], [0.02, 1.43, 26.59], [4.74, 4.25, 26.0]], "relaxed_positions_A": [[0.25, 2.74, 6.71], [3.38, 5.14, 6.89], [1.88, 1.29, 7.81], [4.48, 3.94, 7.75], [0.67, 5.08, 8.5], [3.16, 2.97, 8.84], [0.49, 2.45, 9.31], [3.1, 0.41, 9.57], [1.69, 4.16, 10.39], [4.28, 1.62, 10.4], [0.29, 0.4, 11.2], [2.93, 2.41, 11.61], [0.17, 3.02, 11.82], [2.78, 5.01, 12.24], [1.39, 1.28, 13.02], [3.96, 3.79, 13.02], [0.0, 5.01, 13.8], [2.63, 3.07, 14.3], [4.99, 2.39, 14.39], [2.47, 0.46, 14.88], [1.08, 4.18, 15.67], [3.65, 1.68, 15.67], [4.84, 0.46, 16.45], [2.32, 2.39, 16.94], [4.68, 3.07, 17.03], [2.16, 5.01, 17.53], [0.77, 1.28, 18.31], [3.34, 3.79, 18.31], [4.53, 5.01, 19.09], [2.01, 3.04, 19.54], [4.39, 2.41, 19.73], [1.88, 0.42, 20.18], [0.47, 4.16, 20.96], [3.05, 1.64, 20.96], [4.19, 0.41, 21.78], [1.72, 2.47, 22.1], [4.16, 2.98, 22.48], [1.46, 4.99, 22.92], [0.28, 1.27, 23.68], [2.79, 3.83, 23.57], [3.86, 5.16, 24.35], [2.06, 2.51, 24.65], [0.78, 3.4, 38.13], [1.98, 5.23, 37.35], [2.56, 2.48, 37.02], [-0.01, 1.61, 36.83], [4.56, 4.35, 36.53], [3.33, 0.69, 35.65], [1.76, 4.17, 34.87], [1.48, 1.43, 34.39], [4.04, 2.54, 34.25], [4.4, 5.23, 33.79], [0.71, 3.33, 33.01], [2.09, 5.17, 32.28], [2.53, 2.44, 31.83], [5.1, 1.45, 31.63], [4.65, 4.19, 31.2], [3.28, 0.57, 30.45], [1.88, 4.15, 29.68], [1.49, 1.43, 29.24], [4.08, 2.48, 29.05], [4.43, 5.19, 28.61], [0.73, 3.4, 27.74], [2.14, 5.14, 27.01], [2.68, 2.37, 26.76], [0.04, 1.41, 26.63], [4.7, 4.23, 26.01]], "largest_force_eV_per_A": 0.02}, "notes_on_the_results": {"warnings": ["GdTaO₄'s bare levels, and so the dipole, are those of its partly filled plane, and may be far from a real surface's. So may the line-up, where the crystals hardly bond."]}, "run_times": ["structure search with the learned potential PET-MAD and D3 (67 atoms): 187 s on 16 vCPUs (AMD EPYC).", "r²SCAN+rVV10 potentials and edges of a bulk crystal in our DFT code (12 atoms): 5 s on 16 vCPUs (AMD EPYC).", "HSE06 band edges of a bulk crystal in our DFT code (12 atoms): 31 s on 16 vCPUs (AMD EPYC).", "r²SCAN+rVV10 relaxation of a slab in our DFT code, 3 runs (42 to 67 atoms): 76 to 712 s each on 16 vCPUs (AMD EPYC).", "r²SCAN+rVV10 single point of a slab in our DFT code, 3 runs (42 to 67 atoms): 53 to 486 s each on 16 vCPUs (AMD EPYC, Intel Xeon).", "r²SCAN+rVV10 relaxation of a slab in our DFT code, 2 runs (25 atoms): 65 to 74 s each on 16 vCPUs (Intel Xeon).", "r²SCAN+rVV10 single point of a slab in our DFT code, 2 runs (25 atoms): 25 to 58 s each on 16 vCPUs (AMD EPYC, Intel Xeon)."]}